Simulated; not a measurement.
{"formula": "BaTa4S8", "space_group": "P-1", "property": "plasma frequency and Fermi velocity", "method": {"name": "r²SCAN+rVV10", "program": "The DFT code and BoltzTraP2 26.3.1", "known_error": "In our tests on 28 metals, its plasma frequencies missed the measured ones by 13% in the median and were mostly too high, most of all in the magnets Fe and FeSn, at 1.7 and 2.6 times the measured."}, "notes": ["BoltzTraP2 interpolated the bands from 4302 irreducible k-points. The sums over the Fermi surface are at 300 K, without spin–orbit coupling. The plasma frequency is Drude's, unscreened. All electrons are taken to have one mean free path λ, which isn't calculated. Correlations that make electrons heavier are left out."], "values": {"plasma_frequency_eV": 2.3, "rms_fermi_velocity_1e5_m_per_s": 3.38, "resistivity_times_mean_free_path_1e-16_ohm_m2": 32.4, "lowest_plasma_frequency_eV": 0.32, "highest_plasma_frequency_eV": 3.08, "resistivity_times_mean_free_path_along_best_axis_1e-16_ohm_m2": 18.5, "resistivity_times_mean_free_path_along_worst_axis_1e-16_ohm_m2": null}, "structure": {"cell": {"a": 5.821, "b": 6.714, "c": 13.909, "alpha": 83.06, "beta": 85.65, "gamma": 90}, "sites": [["Ba", "2i", 0.1961, 0.2488, 0.0044], ["Ta", "2i", 0.2103, 0.8208, 0.7157], ["Ta", "2i", 0.2179, 0.3211, 0.7163], ["Ta", "2i", 0.2884, 0.4257, 0.2833], ["Ta", "2i", 0.288, 0.9328, 0.2834], ["S", "2i", 0.0275, 0.045, 0.8303], ["S", "2i", 0.0272, 0.5396, 0.8304], ["S", "2i", 0.0655, 0.1, 0.6067], ["S", "2i", 0.0651, 0.5966, 0.6068], ["S", "2i", 0.4303, 0.6518, 0.393], ["S", "2i", 0.4367, 0.1516, 0.394], ["S", "2i", 0.4647, 0.7077, 0.17], ["S", "2i", 0.4874, 0.2076, 0.1696]], "relaxed_in": "r²SCAN+rVV10", "starting_structure": "a guess, made by putting other elements into another crystal's structure, and relaxing or resizing it with learned potentials"}, "ground_state": {"method": "r²SCAN+rVV10", "program": "dft", "energy_above_hull_meV_per_atom": 45, "magnetic_order": "none"}, "notes_on_the_results": {"notes": ["The plasma frequency is 3.08 eV along a, 2.52 along b and 0.32 normal to the ab plane, with a root mean square of 2.30. On their own k-mesh, these sums have 0.37 states per eV and atom at the Fermi level.", "The resistivity times λ is 18.5 × 10⁻¹⁶ Ω m² along a, 26.5 along b and 1300 normal to the ab plane, with a harmonic mean of 32.4. A product of over 999 isn't given as a value, since it is only rough, and the k-mesh's noise can make it far too low."]}, "run_times": {"this_property": ["r²SCAN+rVV10 single point with band energies, 14 runs (26 atoms, 96 k-points): from 34 s (bands at 74 k-points) to 2.3 min (bands at 861 k-points) on 16 vCPUs (AMD EPYC), summing to 25 min.", "BoltzTraP2, band interpolation and Boltzmann transport, 4 runs (26 atoms, 8 bands): from 3 s (74 irreducible k-points) to 10 s (1,522 irreducible k-points) on 4 vCPUs (AMD EPYC), summing to 20 s.", "BoltzTraP2, band interpolation and Boltzmann transport (26 atoms, 8 bands, 4,302 irreducible k-points): 52 s on 32 vCPUs (AMD EPYC).", "Together these used 7.0 vCPU-hours."]}}